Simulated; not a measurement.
{"formula": "Mg4P6ON12", "space_group": "I-43m", "property": "surface energy and band edges", "of": {"face": "(2 1 1)", "terminations": ["2 N, with N at 0.26 Å beneath it as cut", "2 P, with 2 N at 0.20 Å beneath it as cut"]}, "method": {"name": "r²SCAN on a slab", "program": "dft"}, "notes": ["The cut breaks 5.0 P–N (1.63 Å), 3.7 Mg–N (2.08 Å) and 1.2 Mg–O (2.08 Å) bonds per nm², for the two new faces together.", "The slab's two sides differ, so its energy and stress are their means, and any pair of numbers is in the order of the terminations.", "The slab is bare and stoichiometric. A learned potential (PET-OMat) chose its cut.", "The remaining notes are on the crystal's structure and ground state.", "The gap in r²SCAN is typically 20 to 30% too narrow, by our tests."], "caution": "Some of these results are doubtful; see the notes after them.", "structure": {"cell": {"a": 8.091}, "sites": [["Mg", "8c", 0.1487, 0.1487, 0.1487], ["P", "12d", 0.25, 0.5, 0], ["O", "2a", 0, 0, 0], ["N", "24g", 0.139, 0.139, 0.4056]], "relaxed_in": "r²SCAN", "starting_structure": "a guess, made by putting other elements into another crystal's structure, and relaxing or resizing it with learned potentials", "slab": {"atoms": 138, "thickness_A": 19.8, "surface_cell": {"a": 7.01, "b": 11.44, "gamma": 90.0}}}, "values": {"mean_surface_energy_J_per_m2": null, "ionisation_energy_eV": null, "electron_affinity_eV": null}, "ground_state": {"method": "r²SCAN", "program": "dft", "energy_above_hull_meV_per_atom": 0, "magnetic_order": "none"}, "notes_on_the_results": {"notes": ["As cut, the slab has an electric field inside, from a polar cut or from charge that passes between its sides, and it wasn't relaxed. Another termination of this face needn't have one. Such a field tilts a slab's levels, and makes its energy depend on its thickness. So its figures are unreliable, and none is given as a value."], "on_the_method": {"known_error": "None applies, since it gives no value."}}, "run_times": {"this_property": ["The learned potential PET-OMat, first guess at the structure, which DFT may not use (23 atoms): 12 s on 4 vCPUs (AMD EPYC).", "The learned potential PET-OMat, screening and relaxations of candidate slabs, 4 runs: from 3.2 min (at most 128 atoms, 1 face) to 4.3 min (at most 128 atoms, 6 faces) on 16 vCPUs, summing to 14 min.", "r²SCAN single point, 19 runs: from 14 s (92 atoms, 2 k-points, cell with vacuum) to 5.7 min (92 atoms, 40 k-points, cell with vacuum) on 16 vCPUs, summing to 38 min.", "r²SCAN single point, 6 runs: from 14 s (23 atoms, 54 k-points) to 67 s (46 atoms, 30 k-points) on 4 vCPUs (Intel Xeon), summing to 4.0 min.", "r²SCAN relaxation in a fixed cell, 7 runs (cell with vacuum): from 19 s (69 atoms, 4 k-points, 6 steps) to 13 min (138 atoms, 24 k-points, 9 steps) on 16 vCPUs (Intel Xeon), summing to 25 min.", "r²SCAN single point with band energies, 2 runs (cell with vacuum): 2.9 min (115 atoms, 16 k-points, bands at 16 k-points) and 5.1 min (138 atoms, 6 k-points, bands at 17 k-points) on 16 vCPUs (Intel Xeon).", "r²SCAN single point with band energies (23 atoms, 3×3×3 k-mesh, bands at 1 k-point): 10 s on 4 vCPUs (Intel Xeon).", "HSE06 single point with band energies (23 atoms, 3×3×3 k-mesh, bands at 5 k-points): 32 s on 16 vCPUs (AMD EPYC).", "HSE06 single point, 3 runs (cell with vacuum): from 66 s (69 atoms, 4 k-points) to 3.7 min (92 atoms, 6 k-points) on 16 vCPUs (Intel Xeon), summing to 6.6 min.", "Together these used 25 vCPU-hours.", "These runs were for 6 cuts of its faces together."]}}